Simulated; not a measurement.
{"subject": "Diffusion of C along the (10-11)[1-210] symmetric tilt boundary of Ru (hcp)", "series": ["Solutes and the host's own atoms diffusing along the (10-11)[1-210] symmetric tilt boundary of Ru (hcp), in which the moving element changes", "Diffusion of C along grain boundaries of Ru (hcp), in which the boundary changes", "Diffusion of C along the (10-11)[1-210] symmetric tilt boundary of metals, in which the host changes"], "method": "Plane-wave PAW r²SCAN in our DFT code, at a cutoff of 450 eV, with no spin–orbit coupling, zero-point energy, tunnelling or entropy. The periodic cell has 140 sites and one defect, 8.3 Å from its images. Its size is fixed, as are the atoms at its second boundary, 14.4 Å away. The perfect crystal's cell has 96 sites, and meshes that are about as dense. A learned potential proposed the defect's forms and the hops between them, some of several atoms at once, within about 4.5 Å of the boundary. An optimiser of ours then relaxed on r²SCAN's forces the forms that might be lowest, and the forms and saddles of the lowest routes, aiming at 0.03 eV/Å, on 6 k-points and with a Gaussian smearing of 0.25 eV. Those runs had no spin. Hops in which atoms pass from site to site in a ring round the cell were left out. Each relaxed hop was traced from end to end, in steps that move no atom by more than about 1 Å, so a short one may have no points but its ends and its top. No frequencies were calculated. Each energy is a single point on 29 k-points, with a search for lower electronic states, extrapolated from a smearing of 0.15 eV. There the program solves a few k-points and interpolates to the rest, and the search's trials take a coarser mesh. The other methods are such single points on r²SCAN's deciding structures, on 29 k-points, scaled to their own volume of Ru: PBEsol (390 eV, lengths × 0.9954) and RPBE (390 eV, lengths × 1.0116). Lengths, charges and moments are r²SCAN's. A route is a chain of hops that carries C on without end, at least partly along the named direction, and its migration barrier is its highest point over that defect's lowest form. Each activation energy counts from the lowest state in its own cell, so where the boundary binds the mover it can have a higher one than the crystal and still carry more. An activation energy adds the cost of forming that defect from the lowest state of C in the same cell, with the host's atoms taken from or given to the perfect crystal. C was made to travel only as an interstitial.", "known_errors": "In random cases without a gap, a second search, twice as hard and on another potential, changed the easiest direction's value by 0.03 eV on average (2% of the mean value), and by over 0.1 eV in 4 of 32, and the other direction's by 0.02 eV on average (1% of the mean value), and by over 0.1 eV in 3 of 32. In tests, mostly of metals' grain boundaries, a new search in a cell of about twice the area changed the easiest direction's value by 0.15 eV on average (8% of the mean value), and by over 0.1 eV in 7 of 12, and the other direction's by 0.13 eV on average (6% of the mean value), and by over 0.1 eV in 3 of 11. One ordered boundary or interface at 0 K isn't a real one, which is more disordered and has many routes.", "lab_check": "This sort missed its lab check, of activation energies in metals. Differences between guests in one metal were off by 0.41 eV, or 148% of their measured size. Differences between metals' self-diffusion were off by 0.50 eV, or 54% of their measured size. Most guests' measurements are of the triple product, which includes segregation, and were compared with the route's top over the guest in the perfect crystal. The median of three of our higher-energy boundaries stood for a polycrystal. Each was taken in its easiest direction, though a real polycrystal needs the harder ones too.", "clean_boundary": {"method": "r²SCAN", "crystal": "hcp", "disorientation_deg": 57.59, "energy_J_m2": 0.591, "excess_volume_A": 0.06, "work_of_separation_J_m2": 5.73, "roomiest_hole_radius_A": 1.89, "roomiest_hole_radius_in_the_bulk_A": 1.89, "repeat_in_coincidence_cells": 1, "found_by": "A search of 1,969 trials on interatomic potentials, ranked by the learned PET-MAD, varied the grains' slide, the boundary's number of atoms and its repeat, at the crystal's composition. r²SCAN relaxed the lowest candidates, and this is the lowest of those that ended soundly, or the simplest that ties with it."}, "in_the_perfect_crystal": [{"defect": "C on a site", "searched": {"PET-MAD": {"starts": 5, "forms": 1}, "r²SCAN": {"forms": 1}}, "forms": [{"form": "A", "C": {"neighbours_A": {"Ru": [1.97, 1.97, 1.98, 1.98, 2.21]}, "next_atom_beyond_those_A": 3.15, "Voronoi_volume_A3": 11.5, "from_the_nearest_Ru_site_A": 1.59, "Bader_charge_e": -0.76}, "over_the_lowest_form_eV": {"r²SCAN": 0.0}}], "lowest_form_over_the_lowest_state_of_C_here_eV": {"r²SCAN": 1.9, "PBEsol": 2.12, "RPBE": 1.84}}, {"defect": "C as an interstitial", "searched": {"PET-MAD": {"starts": 23, "forms": 2, "paths": 15}, "r²SCAN": {"forms": 1, "paths": 1, "further_tops_looked_at": 1}}, "forms": [{"form": "A", "C": {"neighbours_A": {"Ru": [2.0, 2.0, 2.0, 2.0, 2.0, 2.0]}, "next_atom_beyond_those_A": 3.34, "Voronoi_volume_A3": 8.0, "Bader_charge_e": -0.9}, "over_the_lowest_form_eV": {"r²SCAN": 0.0}}], "lowest_form_over_the_lowest_state_of_C_here_eV": {"r²SCAN": 0.0, "PBEsol": 0.0, "RPBE": 0.0}, "main_hops": [{"hop": 1, "between_forms": ["A", "A"], "atoms_that_move_A": [["C", 2.13]], "C_at_the_top": {"neighbours_A": {"Ru": [1.83, 1.83, 1.83]}, "next_atom_beyond_those_A": 2.65, "Voronoi_volume_A3": 9.3, "Bader_charge_e": -0.63}, "top_over_its_two_ends_eV": {"r²SCAN": [1.46, 1.46]}, "top_over_the_lowest_form_eV": {"r²SCAN": 1.46}}], "lowest_route_in_any_direction": {"hops_in_a_repeat": 2, "repeat_A": 4.26, "highest_hop": 1, "migration_barrier_eV": {"r²SCAN": 1.46, "PBEsol": 1.58, "RPBE": 1.39}}}], "at_the_boundary": [{"defect": "C on a site", "searched": {"PET-MAD": {"starts": 22, "forms": 7}, "r²SCAN": {"forms": 1}}, "forms": [{"form": "A", "C": {"height_A": 0.0, "neighbours_A": {"Ru": [1.96, 1.97, 2.06, 2.06]}, "next_atom_beyond_those_A": 2.87, "Voronoi_volume_A3": 11.7, "from_the_nearest_Ru_site_A": 0.92, "Bader_charge_e": -0.71}, "over_the_lowest_form_eV": {"r²SCAN": 0.0}}], "lowest_form_over_the_lowest_state_of_C_here_eV": {"r²SCAN": 1.4, "PBEsol": 1.53, "RPBE": 1.39}}, {"defect": "C as an interstitial", "searched": {"PET-MAD": {"starts": 62, "forms": 9, "paths": 78}, "r²SCAN": {"forms": 4, "paths": 6, "further_tops_looked_at": 5}}, "forms": [{"form": "A", "C": {"height_A": 1.75, "neighbours_A": {"Ru": [1.99, 1.99, 1.99, 2.01, 2.01, 2.3]}, "next_atom_beyond_those_A": 3.17, "Voronoi_volume_A3": 8.7, "Bader_charge_e": -0.85}, "over_the_lowest_form_eV": {"r²SCAN": 0.0}}, {"form": "B", "C": {"height_A": 1.12, "neighbours_A": {"Ru": [1.95, 1.95, 1.98, 2.01, 2.01, 2.24]}, "next_atom_beyond_those_A": 3.22, "Voronoi_volume_A3": 8.5, "Bader_charge_e": -0.85}, "over_the_lowest_form_eV": {"r²SCAN": 0.3}}, {"form": "C", "C": {"height_A": 3.06, "neighbours_A": {"Ru": [2.0, 2.0, 2.01, 2.01, 2.01, 2.02]}, "next_atom_beyond_those_A": 3.17, "Voronoi_volume_A3": 8.1, "Bader_charge_e": -0.9}, "over_the_lowest_form_eV": {"r²SCAN": 0.34}}, {"form": "D", "C": {"height_A": 0.88, "neighbours_A": {"Ru": [1.9, 1.9, 1.91, 2.04, 2.15]}, "next_atom_beyond_those_A": 3.19, "Voronoi_volume_A3": 9.6, "Bader_charge_e": -0.76}, "over_the_lowest_form_eV": {"r²SCAN": 0.66}}], "lowest_form_over_the_lowest_state_of_C_here_eV": {"r²SCAN": 0.0, "PBEsol": 0.0, "RPBE": 0.0}, "main_hops": [{"hop": 1, "between_forms": ["B", "A"], "atoms_that_move_A": [["C", 1.54]], "C_at_the_top": {"height_A": 1.28, "neighbours_A": {"Ru": [1.86, 1.91, 1.91]}, "next_atom_beyond_those_A": 2.39, "Voronoi_volume_A3": 9.4, "Bader_charge_e": -0.71}, "top_over_its_two_ends_eV": {"r²SCAN": [0.29, 0.59]}, "top_over_the_lowest_form_eV": {"r²SCAN": 0.59}}, {"hop": 2, "between_forms": ["A", "D"], "atoms_that_move_A": [["C", 1.63]], "C_at_the_top": {"height_A": 1.15, "neighbours_A": {"Ru": [1.84, 1.86, 1.94]}, "next_atom_beyond_those_A": 2.24, "Voronoi_volume_A3": 9.5, "Bader_charge_e": -0.73}, "top_over_its_two_ends_eV": {"r²SCAN": [1.01, 0.35]}, "top_over_the_lowest_form_eV": {"r²SCAN": 1.01}}, {"hop": 3, "between_forms": ["B", "C"], "atoms_that_move_A": [["C", 2.78]], "C_at_the_top": {"height_A": 1.91, "neighbours_A": {"Ru": [1.85, 1.87, 1.87]}, "next_atom_beyond_those_A": 2.34, "Voronoi_volume_A3": 9.2, "Bader_charge_e": -0.73}, "top_over_its_two_ends_eV": {"r²SCAN": [1.29, 1.25]}, "top_over_the_lowest_form_eV": {"r²SCAN": 1.59}}, {"hop": 4, "between_forms": ["A", "C"], "atoms_that_move_A": [["C", 2.39]], "C_at_the_top": {"height_A": 2.58, "neighbours_A": {"Ru": [1.84, 1.84, 1.84]}, "next_atom_beyond_those_A": 2.59, "Voronoi_volume_A3": 9.5, "Bader_charge_e": -0.64}, "top_over_its_two_ends_eV": {"r²SCAN": [1.87, 1.53]}, "top_over_the_lowest_form_eV": {"r²SCAN": 1.87}}], "lowest_route_along_[1-210]": {"hops_in_a_repeat": 2, "repeat_A": {"[1-210]": 2.7, "[10-1-2]": 0.0}, "highest_hop": 2, "migration_barrier_eV": {"r²SCAN": 1.01, "PBEsol": 1.11, "RPBE": 0.97}}, "lowest_route_along_[10-1-2]": {"hops_in_a_repeat": 3, "repeat_A": {"[1-210]": 1.35, "[10-1-2]": 4.86}, "highest_hop": 4, "migration_barrier_eV": {"r²SCAN": 1.87, "PBEsol": 1.99, "RPBE": 1.74}}}], "result": {"in the perfect crystal": {"carried_in_r²SCAN_by": "C as an interstitial", "activation_energy_eV": {"r²SCAN": 1.46, "PBEsol": 1.58, "RPBE": 1.39}}, "along [1-210]": {"carried_in_r²SCAN_by": "C as an interstitial", "activation_energy_eV": {"r²SCAN": 1.01, "PBEsol": 1.11, "RPBE": 0.97}}, "along [10-1-2]": {"carried_in_r²SCAN_by": "C as an interstitial", "activation_energy_eV": {"r²SCAN": 1.87, "PBEsol": 1.99, "RPBE": 1.74}}, "segregation_energy_eV_negative_if_bound": {"r²SCAN": -0.45, "PBEsol": -0.46, "RPBE": -0.38}, "easiest_top_over_the_lowest_state_in_the_perfect_crystal_eV": {"r²SCAN": 0.56, "PBEsol": 0.66, "RPBE": 0.59}, "easiest_direction_less_the_perfect_crystal_eV": {"r²SCAN": -0.44, "PBEsol": -0.46, "RPBE": -0.42}, "agreement": "The methods agree on the sign. In r²SCAN, PBEsol and RPBE the activation energy is lower along the boundary. They span 0.04 eV, or 9% of the largest.", "with_the_segregation_energy_counted": {"about": "That difference plus the segregation energy is the change in the activation energy of the flux of C, while it's dilute and in equilibrium with the perfect crystal. A strongly bound one soon fills its sites, and then gains less.", "easiest_direction_less_the_perfect_crystal_eV": {"r²SCAN": -0.89, "PBEsol": -0.92, "RPBE": -0.81}, "agreement": "The methods agree on the sign. In r²SCAN, PBEsol and RPBE that flux has a lower activation energy along the boundary. They span 0.11 eV, or 12% of the largest."}, "second_code": "On the same structures and the relaxations' k-points, r²SCAN gives the easiest route a migration barrier of 1.01 eV in our DFT code and 1.01 eV in VASP, 0% apart.", "log10_rates": {"about": "The common logarithm of (kT/h) exp(−E/kT), per second, with that activation energy as E. The prefactor is assumed, and entropies and correlation are left out, so it may be off by a few powers of ten.", "at_100_C": {"easiest direction": {"r²SCAN": -0.8, "PBEsol": -2.1, "RPBE": -0.2, "spread": 1.9}, "perfect crystal": {"r²SCAN": -6.8, "PBEsol": -8.4, "RPBE": -5.9, "spread": 2.5}}, "at_400_C": {"easiest direction": {"r²SCAN": 5.6, "PBEsol": 4.8, "RPBE": 5.9, "spread": 1.1}, "perfect crystal": {"r²SCAN": 2.2, "PBEsol": 1.3, "RPBE": 2.7, "spread": 1.4}}}}, "structures": {"of": "C as an interstitial, at the boundary, relaxed in r²SCAN", "cell_A": [[6.7603, -4.8633, 0.0], [6.7603, 4.8633, 0.0], [0.0, 0.0, 28.8611]], "boundary_at_z_A": 14.43, "symbols": "Ru Ru Ru Ru Ru Ru Ru Ru Ru Ru Ru Ru Ru Ru Ru Ru Ru Ru Ru Ru Ru Ru Ru Ru Ru Ru Ru Ru Ru Ru Ru Ru Ru Ru Ru Ru Ru Ru Ru Ru Ru Ru Ru Ru Ru Ru Ru Ru Ru Ru Ru Ru Ru Ru Ru Ru Ru Ru Ru Ru Ru Ru Ru Ru Ru Ru Ru Ru Ru Ru Ru Ru Ru Ru Ru Ru Ru Ru Ru Ru Ru Ru Ru Ru Ru Ru Ru Ru Ru Ru Ru Ru Ru Ru Ru Ru Ru Ru Ru Ru Ru Ru Ru Ru Ru Ru Ru Ru Ru Ru Ru Ru Ru Ru Ru Ru Ru Ru Ru Ru Ru Ru Ru Ru Ru Ru Ru Ru Ru Ru Ru Ru Ru Ru Ru Ru Ru Ru Ru Ru C", "lowest_form_A": [[2.03, 2.2, 0.0], [0.68, 4.43, 0.0], [0.68, 0.77, 1.88], [0.68, 0.77, 26.98], [4.73, 2.2, 0.0], [3.38, 4.43, 0.0], [3.38, 0.77, 1.88], [3.38, 0.77, 26.98], [7.44, 2.2, 0.0], [6.08, 4.43, 0.0], [6.08, 0.77, 1.88], [6.08, 0.77, 26.98], [10.14, 2.2, 0.0], [8.79, 4.43, 0.0], [8.79, 0.77, 1.88], [8.79, 0.77, 26.98], [12.84, 2.2, 0.0], [11.49, 4.43, 0.0], [11.49, 0.77, 1.88], [11.49, 0.77, 26.98], [0.67, 3.34, 2.27], [2.03, 1.85, 3.97], [-0.68, 4.47, 4.29], [0.68, 2.98, 6.0], [2.03, 0.74, 6.35], [-0.68, 4.1, 8.04], [0.68, 1.86, 8.39], [2.02, 0.37, 10.12], [-0.66, 2.99, 10.42], [0.66, 1.51, 12.14], [0.65, 4.06, 12.56], [-0.65, 2.65, 14.5], [0.67, 0.41, 14.44], [0.68, 4.11, 16.33], [0.67, 1.54, 16.72], [-0.68, 3.01, 18.43], [2.02, 0.39, 18.75], [0.67, 1.88, 20.47], [-0.68, 4.12, 20.81], [2.03, 0.75, 22.51], [0.67, 2.99, 22.86], [-0.68, 4.48, 24.57], [2.03, 1.86, 24.89], [0.67, 3.35, 26.59], [3.38, 3.34, 2.27], [4.73, 1.85, 3.97], [2.03, 4.47, 4.29], [3.38, 2.98, 6.01], [4.73, 0.74, 6.35], [2.02, 4.1, 8.05], [3.38, 1.86, 8.4], [4.74, 0.37, 10.12], [2.02, 2.98, 10.45], [3.38, 1.51, 12.15], [3.38, 4.05, 12.56], [2.02, 2.66, 14.44], [3.38, 0.44, 14.46], [3.38, 4.1, 16.33], [3.38, 1.53, 16.74], [2.02, 3.01, 18.43], [4.73, 0.39, 18.75], [3.38, 1.88, 20.47], [2.03, 4.12, 20.81], [4.73, 0.75, 22.51], [3.38, 2.99, 22.86], [2.03, 4.48, 24.57], [4.73, 1.86, 24.89], [3.38, 3.34, 26.59], [6.08, 3.34, 2.27], [7.44, 1.85, 3.97], [4.73, 4.47, 4.29], [6.08, 2.98, 6.0], [7.43, 0.74, 6.35], [4.73, 4.1, 8.05], [6.08, 1.86, 8.39], [7.42, 0.37, 10.1], [4.73, 2.98, 10.45], [6.1, 1.51, 12.14], [6.1, 4.06, 12.56], [4.73, 2.66, 14.44], [6.08, 0.41, 14.44], [6.08, 4.11, 16.33], [6.08, 1.54, 16.73], [4.73, 3.01, 18.43], [7.43, 0.39, 18.75], [6.08, 1.88, 20.46], [4.73, 4.12, 20.81], [7.43, 0.75, 22.51], [6.08, 2.99, 22.86], [4.73, 4.48, 24.57], [7.44, 1.86, 24.89], [6.08, 3.35, 26.59], [8.79, 3.34, 2.27], [10.14, 1.85, 3.97], [7.44, 4.47, 4.29], [8.79, 2.98, 6.01], [10.14, 0.73, 6.35], [7.44, 4.1, 8.04], [8.79, 1.86, 8.4], [10.14, 0.34, 10.1], [7.42, 2.99, 10.42], [8.71, 1.42, 12.09], [8.73, 4.11, 12.55], [7.4, 2.65, 14.5], [8.78, 0.41, 14.44], [8.77, 4.11, 16.36], [8.78, 1.52, 16.73], [7.44, 3.01, 18.43], [10.14, 0.39, 18.74], [8.78, 1.88, 20.46], [7.43, 4.12, 20.81], [10.14, 0.75, 22.51], [8.79, 2.99, 22.86], [7.44, 4.48, 24.57], [10.14, 1.86, 24.89], [8.79, 3.34, 26.59], [11.49, 3.34, 2.27], [12.84, 1.85, 3.97], [10.14, 4.47, 4.29], [11.49, 2.98, 6.01], [12.84, 0.74, 6.35], [10.14, 4.11, 8.05], [11.48, 1.86, 8.4], [12.85, 0.37, 10.1], [10.14, 2.99, 10.41], [11.57, 1.42, 12.09], [11.54, 4.11, 12.55], [10.14, 2.68, 14.67], [11.49, 0.41, 14.44], [11.5, 4.11, 16.36], [11.5, 1.52, 16.73], [10.14, 3.01, 18.43], [12.85, 0.39, 18.75], [11.49, 1.88, 20.46], [10.14, 4.12, 20.81], [12.84, 0.75, 22.51], [11.49, 2.99, 22.86], [10.14, 4.48, 24.57], [12.84, 1.86, 24.89], [11.49, 3.34, 26.59], [3.38, -2.19, 12.68]], "top_of_the_easiest_route_A": [[2.03, 2.2, 0.0], [0.68, 4.43, 0.0], [0.68, 0.77, 1.88], [0.68, 0.77, 26.98], [4.73, 2.2, 0.0], [3.38, 4.43, 0.0], [3.38, 0.77, 1.88], [3.38, 0.77, 26.98], [7.44, 2.2, 0.0], [6.08, 4.43, 0.0], [6.08, 0.77, 1.88], [6.08, 0.77, 26.98], [10.14, 2.2, 0.0], [8.79, 4.43, 0.0], [8.79, 0.77, 1.88], [8.79, 0.77, 26.98], [12.84, 2.2, 0.0], [11.49, 4.43, 0.0], [11.49, 0.77, 1.88], [11.49, 0.77, 26.98], [0.67, 3.34, 2.27], [2.02, 1.85, 3.96], [-0.69, 4.47, 4.28], [0.65, 2.98, 6.0], [2.0, 0.73, 6.35], [-0.71, 4.1, 8.04], [0.64, 1.86, 8.39], [1.99, 0.37, 10.08], [-0.72, 2.98, 10.43], [0.61, 1.54, 12.15], [0.64, 4.06, 12.54], [-0.64, 2.66, 14.49], [0.7, 0.42, 14.43], [0.72, 4.12, 16.33], [0.71, 1.53, 16.73], [-0.64, 3.01, 18.45], [2.06, 0.4, 18.77], [0.71, 1.88, 20.48], [-0.65, 4.12, 20.82], [2.05, 0.75, 22.52], [0.7, 2.99, 22.87], [-0.66, 4.48, 24.58], [2.04, 1.86, 24.9], [0.68, 3.35, 26.59], [3.37, 3.34, 2.27], [4.72, 1.85, 3.96], [2.01, 4.47, 4.28], [3.36, 2.98, 6.0], [4.7, 0.73, 6.34], [2.0, 4.09, 8.04], [3.35, 1.86, 8.39], [4.7, 0.37, 10.11], [1.99, 2.98, 10.44], [3.35, 1.49, 12.15], [3.38, 4.04, 12.55], [2.04, 2.66, 14.45], [3.39, 0.41, 14.45], [3.41, 4.1, 16.33], [3.42, 1.54, 16.73], [2.06, 3.01, 18.43], [4.77, 0.4, 18.78], [3.41, 1.89, 20.47], [2.06, 4.12, 20.82], [4.75, 0.75, 22.52], [3.4, 2.99, 22.86], [2.04, 4.48, 24.58], [4.74, 1.86, 24.9], [3.39, 3.35, 26.59], [6.08, 3.34, 2.27], [7.42, 1.85, 3.96], [4.72, 4.47, 4.28], [6.06, 2.98, 5.99], [7.41, 0.73, 6.34], [4.71, 4.1, 8.04], [6.04, 1.86, 8.38], [7.35, 0.34, 10.04], [4.7, 2.98, 10.44], [6.05, 1.48, 12.13], [6.06, 4.07, 12.54], [4.76, 2.64, 14.43], [6.1, 0.41, 14.44], [6.13, 4.1, 16.33], [6.14, 1.55, 16.72], [4.77, 3.01, 18.43], [7.46, 0.39, 18.76], [6.11, 1.88, 20.48], [4.76, 4.12, 20.82], [7.46, 0.75, 22.52], [6.1, 2.99, 22.86], [4.75, 4.48, 24.58], [7.45, 1.86, 24.9], [6.09, 3.34, 26.59], [8.78, 3.34, 2.27], [10.13, 1.85, 3.96], [7.42, 4.47, 4.29], [8.77, 2.97, 6.0], [10.12, 0.73, 6.34], [7.4, 4.1, 8.04], [8.75, 1.86, 8.39], [10.12, 0.35, 10.09], [7.38, 2.98, 10.4], [8.72, 1.33, 11.99], [8.73, 4.17, 12.43], [7.44, 2.67, 14.48], [8.82, 0.43, 14.43], [8.8, 4.14, 16.4], [8.82, 1.52, 16.76], [7.48, 3.01, 18.44], [10.17, 0.39, 18.76], [8.82, 1.88, 20.47], [7.47, 4.12, 20.82], [10.16, 0.75, 22.52], [8.81, 2.99, 22.86], [7.45, 4.48, 24.58], [10.15, 1.86, 24.9], [8.79, 3.34, 26.59], [11.48, 3.34, 2.27], [12.83, 1.85, 3.96], [10.12, 4.47, 4.28], [11.47, 2.97, 6.0], [12.82, 0.73, 6.34], [10.11, 4.1, 8.04], [11.46, 1.86, 8.39], [12.8, 0.38, 10.13], [10.11, 2.99, 10.4], [11.45, 1.49, 12.12], [11.46, 4.08, 12.56], [10.27, 2.67, 14.85], [11.52, 0.4, 14.44], [11.59, 4.17, 16.43], [11.56, 1.49, 16.77], [10.18, 3.01, 18.44], [12.89, 0.39, 18.77], [11.52, 1.88, 20.47], [10.17, 4.12, 20.82], [12.87, 0.75, 22.52], [11.51, 2.99, 22.86], [10.15, 4.48, 24.58], [12.86, 1.86, 24.9], [11.5, 3.34, 26.59], [2.57, -2.33, 13.28]]}, "run_times": ["search for forms and paths on the learned potential PET-MAD, 12 runs (96 to 141 atoms): 2 to 647 s each on 8 vCPUs (AMD EPYC, Intel Xeon).", "search for forms and paths on the learned potential PET-MAD (141 atoms): 1,304 s on 16 vCPUs (AMD EPYC).", "r²SCAN relaxations of forms, paths and saddles in our DFT code, 12 runs (96 to 141 atoms): 268 to 1,624 s each on 8 vCPUs (AMD EPYC, Intel Xeon).", "r²SCAN single point, with a search for lower electronic states, in our DFT code, 9 runs (140 to 141 atoms): 45 to 69 s each on one H100.", "PBEsol stresses of the perfect crystal, for its lattice, in our DFT code (2 atoms): 13 s on 16 vCPUs (AMD EPYC).", "PBEsol single point, with a search for lower electronic states, in our DFT code, 5 runs (140 to 141 atoms): 25 to 27 s each on one H100.", "RPBE stresses of the perfect crystal, for its lattice, in our DFT code (2 atoms): 13 s on 16 vCPUs (AMD EPYC).", "RPBE single point, with a search for lower electronic states, in our DFT code, 5 runs (140 to 141 atoms): 24 to 27 s each on one H100.", "r²SCAN relaxations of forms, paths and saddles in our DFT code, in which at least one calculation stopped for want of memory, 6 runs: 707 to 3,608 s each on 8 vCPUs (AMD EPYC, Intel Xeon).", "r²SCAN relaxations of forms, paths and saddles in our DFT code, 6 runs (141 atoms): 381 to 2,616 s each on 16 vCPUs (AMD EPYC, Intel Xeon).", "r²SCAN single point, with a search for lower electronic states, in our DFT code (140 atoms): 725 s on 16 vCPUs (AMD EPYC).", "r²SCAN single point, with a search for lower electronic states, in our DFT code, 4 runs (96 to 97 atoms): 676 to 835 s each on 8 vCPUs (AMD EPYC).", "PBEsol single point, with a search for lower electronic states, in our DFT code, 4 runs (96 to 97 atoms): 264 to 1,004 s each on 8 vCPUs (AMD EPYC, Intel Xeon).", "RPBE single point, with a search for lower electronic states, in our DFT code, 4 runs (96 to 97 atoms): 291 to 504 s each on 8 vCPUs (AMD EPYC, Intel Xeon)."]}